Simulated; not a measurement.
{"reaction": "SiCl4 + SiHCl → SiHCl2SiCl3", "what": "Insertion in the gas: SiHCl inserts into the Si–Cl bond.", "about": "One reaction of two uncharged molecules in the gas. The first is a precursor for atomic layer or chemical vapour deposition, a fragment of one or the product of its earlier exchanges, and the other a co-reactant, etchant, by-product or radical that it may meet. Such reactions run where doses overlap, and are only analogues of those on a surface. The reaction was listed by rule, so the same pair may react faster in another way, and its molecules may never have been made. Each is taken as a monomer, though some, such as BH3 and many of Al's, dimerise. Formulas show which atoms are joined, and no multiple bonds.", "method": {"program": "PySCF 2.15.1, in Gaussian basis sets with density fitting. Elements beyond Kr have scalar-relativistic core potentials, and lighter ones no relativity.", "search": "The learned potential OrbMol-v2 searched each molecule's shapes, conformers and spins. It sought the path from random guesses with the bonds half made, and by drawing the free molecules together, and followed each saddle down on both sides. Isomers of one complex are taken to interconvert freely.", "structures": "The lowest few forms of each molecule and the lowest path's saddles were relaxed in ωB97X-D3(BJ), in def2-TZVP with def2-SVP on C and H. So were that path's intermediates, and the reactants' complex and the deepest one where the potential binds them by over 34 kJ/mol, in one whole spin. That functional also gave the harmonic vibrations (by finite differences), the dipoles, the Mayer bond orders and the Hirshfeld charges, whose free atoms are spherical, spin-restricted Hartree–Fock ones.", "energies": "Single points on those structures in def2-TZVPD, with no counterpoise correction. ωB97M-V is the main method, and each molecule has the spin that is lowest in it. Open shells are unrestricted, and so is a singlet saddle, pair's complex or molecule with a partly filled d shell, where ωB97X-D3(BJ) finds that lower. Those states were tested for stability only in that functional, from which the others start. The d⁰ molecules of Cr, Ru and Os were tested too, unless a doubt says otherwise, but are taken as open shells only where all four functionals prefer that by 8 kJ/mol or more, since exact exchange favours it. Other singlet molecules are restricted and untested. r²SCAN has no exact exchange, and usually puts barriers too low. Spin–orbit coupling is left out, but for the levels of free O, OH and halogen atoms, which are from separate first-order PBE0 runs in our DFT code.", "CCSD(T)": "On restricted Hartree–Fock orbitals with a frozen core, in def2-TZVPP, plus MP2's change on going to def2-QZVPP. It isn't extrapolated to a complete basis. Transition metals' outer s and p shells, and the d shells of Ga to Br and In to I, are correlated in these valence bases with no counterpoise correction, which overbinds their saddles and complexes (by up to 26 kJ/mol, or 39%, in a few tests in MP2).", "thermal_terms": "Ideal gases at 1 bar, of rigid rotors with unscaled harmonic vibrations, each in one conformer. The entropy of modes under about 100 cm⁻¹ is damped by Grimme's formula. All the methods share these terms.", "rates": "Transition-state theory from the free reactants over each saddle, with Eckart's tunnelling. That is in series with their meeting, as hard spheres 5 Å across, and with the products' parting, by detailed balance with such a meeting (or for a single product, with its falling apart at kT/h). They're forward rates, in the limit of high pressure, with any complex in a steady state. An error of 10 kJ/mol changes one eightfold at 300 °C. The shared entropies' error can be tenfold too, and isn't in the spread."}, "known_errors": ["Against measurements on small molecules, ωB97M-V missed three of our five marks. Its reaction enthalpies are off by 7 kJ/mol on average (8%) in 27 cases with no transition metal, which passed, and by 20 (24%) in 14 with one, which missed. Its 16 rates of abstraction are off threefold on average, which passed. Its 12 other rates are off twentyfold, and their changes between like cases by 106%, which missed. The worst are its only two of transition metals: Ti(NMe2)4 with NH3 is ten million times too slow, for no known reason, and Fe(CO)4 with H2, which changes spin, 20,000 times too fast. Its 20 activation energies are off by 7 kJ/mol (42%), which missed. In that order CCSD(T), which lacks that Ti case, is off by 6%, 16%, elevenfold, eightfold and 21%. Four more cases have no calculated rate. Nearly all the rates are of silanes and germanes, and none is of Mo, W, Ru, Rh or Ir, nor of an exchange between centres, a silylation, an addition to an oxo or a transfer of O.", "In 47 random cases with a rate, most of them small, a separate search from other random starts gave one over ten times higher in 1 (2%), by 300,000 times, and over ten times lower in 2.", "DFT refines only the potential's lowest saddle for a stage, unless that fails. "], "molecules": {"SiCl4": {"spin": "singlet", "reacting_bonds": ["Si–Cl 2.02 Å, order 1.25"], "charges_e": ["Si +0.34"], "dipole_D": 0.01, "symmetry_number": 12}, "SiHCl": {"spin": "singlet", "dipole_D": 1.05, "symmetry_number": 1}, "SiHCl2SiCl3": {"spin": "singlet", "reacting_bonds": ["Si–Si 2.31 Å, order 0.90", "Si–Cl 2.04 Å, order 1.19"], "charges_e": ["Si +0.25", "Si +0.25"], "dipole_D": 0.9, "symmetry_number": 1}}, "the_parted_bond_in_the_product": "Si–Cl 3.51 Å, order 0.03", "reaction_enthalpy_at_298_K_kJ_mol": {"ωB97M-V": -178.9, "PW6B95-D3(BJ)": -192.2, "PBE0-D3(BJ)": -208.1, "r²SCAN-D4": -208.4, "CCSD(T)": -186.3, "range": "29.5 kJ/mol, 15% of their mean size", "signs": "agree"}, "of_which_zero_point_kJ_mol": 10.3, "reaction_entropy_at_298_K_J_mol_K": -150.1, "ωB97M-V_reaction_free_energy_at_1_bar_kJ_mol": {"100 °C": -121.9, "200 °C": -105.5, "300 °C": -89.2, "400 °C": -72.8}, "paths": [{"whole_spin": "singlet", "tries": 192, "path": "The lowest found. A lower one may exist.", "stages": [{"saddle_between": "the reactants' complex and the product, by descents in DFT", "imaginary_mode_cm-1": "226i", "enthalpy_over_the_free_reactants_at_298_K_kJ_mol": {"ωB97M-V": 18.9, "PW6B95-D3(BJ)": 4.8, "PBE0-D3(BJ)": -3.9, "r²SCAN-D4": -2.5, "CCSD(T)": 25.7, "range": "29.6 kJ/mol, 265% of their mean size", "signs": "differ"}, "of_which_zero_point_kJ_mol": 4.7, "entropy_at_298_K_J_mol_K": -152.7, "parting": ["Si–Cl 2.13 Å, order 0.92"], "forming": ["Si–Si 2.67 Å, order 0.49", "Si–Cl 2.49 Å, order 0.46"], "charge_on_the_first_reactants_atoms_e": 0.0, "structure_Å": "Cl 0.00 0.00 0.00; Si 1.67 0.67 0.95; Cl 2.65 -0.57 2.22; Cl 1.68 2.75 1.44; Cl 3.00 0.79 -0.61; Si 0.17 1.51 2.99; H -0.91 2.56 2.90; Cl 1.02 1.94 4.81"}]}], "rates": {"°C": [100, 200, 300, 400], "log10_rate_constant_cm3_per_molecule_and_s": {"ωB97M-V": [-17.1, -16.5, -16.0, -15.7], "PW6B95-D3(BJ)": [-15.1, -14.9, -14.7, -14.6], "PBE0-D3(BJ)": [-13.9, -14.0, -13.9, -13.9], "r²SCAN-D4": [-14.1, -14.1, -14.1, -14.0], "CCSD(T)": [-18.1, -17.2, -16.6, -16.2], "range": [4.2, 3.2, 2.7, 2.3]}, "ωB97M-V_log10_chance_per_collision": [-7.6, -7.0, -6.6, -6.3], "ωB97M-V_limited_at_300_°C_by": "a saddle", "ωB97M-V_tunnelling_factor_at_the_highest_saddle": [1.0, 1.0, 1.0, 1.0]}, "doubts": ["A single product has to lose its energy in collisions, so at a reactor's low pressure the rate can be far lower, or the product may fall apart in another way."], "run_times": ["search over shapes, conformers and spins, with the learned potential OrbMol-v2, 3 runs (3 to 8 atoms): 10 to 17 s each on 4 vCPUs (AMD EPYC, Intel Xeon).", "ωB97X-D3(BJ) relaxations and vibrations, and single points in four functionals, in PySCF, 2 runs (5 to 8 atoms): 105 to 547 s each on 8 vCPUs (AMD EPYC).", "ωB97X-D3(BJ) relaxations and vibrations, and single points in four functionals, in PySCF (3 atoms): 33 s on 4 vCPUs (AMD EPYC).", "search for a reaction's path, with the learned potential OrbMol-v2, 2 runs (8 atoms): 140 to 180 s each on 16 vCPUs (AMD EPYC).", "ωB97X-D3(BJ) saddle search and vibrations, and single points in four functionals, in PySCF (8 atoms): 1,699 s on 8 vCPUs (Intel Xeon).", "CCSD(T) in a triple-zeta basis, and MP2 in that and a quadruple-zeta one, in PySCF, 2 runs (8 atoms): 603 to 1,014 s each on 16 vCPUs (AMD EPYC).", "CCSD(T) in a triple-zeta basis, and MP2 in that and a quadruple-zeta one, in PySCF (5 atoms): 164 s on 8 vCPUs (AMD EPYC).", "CCSD(T) in a triple-zeta basis, and MP2 in that and a quadruple-zeta one, in PySCF (3 atoms): 40 s on 4 vCPUs (AMD EPYC)."]}